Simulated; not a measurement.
{"material": "Pm-3m KMgF₃(110) on I4/mmm Bi₂O₂Te(103)", "family": "junctions of semiconductors and insulators", "design": {"substrate": "Bi2O2Te", "film": "KMgF3", "fit": 1}, "method": "One abrupt interface between two stoichiometric slabs in vacuum, at 0 K, with the film strained to the substrate. Indices are on the axes of each space group's standard setting. Each crystal was relaxed beforehand in r²SCAN+rVV10 in VASP. The learned potential PET-MAD ranked its faces and endings, and with D3 chose the arrangement, and but for magnetic metals and some other magnets set the film's thinning and inner displacements and each slab's far face, which DFT holds as they are. r²SCAN+rVV10 in our DFT code (PAW, 480 eV, dipole correction) relaxed up to 6 Å on each side of the interface, and the same atoms of each slab alone, for up to three pairs of endings. The values are those of the pair with the highest work of separation less the cost of its two cuts, which is the potential's less what the bare slabs gain in DFT. Band edges are those of the unstrained bulk crystals in HSE06, plus any spin–orbit shift, lined up by the atoms' potentials in each slab's middle, and followed to the interface along any field there. The spin–orbit shifts of Bi₂O₂Te are HSE06's own, on that build. They're how far the whole zone's edges move, against the mean potential, when the coupling is turned on.", "check_against_measurements": {"summary": "The valence offsets were compared with published measurements on 103 pairs, whatever face was measured, and the conduction offsets on 40, many of them derived from measured gaps. They were 0.91 and 0.93 eV off (root mean square). Half of the valence offsets were within 0.38 eV, but 19 missed by over 1 eV, and the worst by 3.9 eV. Sorted afterwards, those with a face that is said to be made neutral by a partly filled plane, or with a warning of a field, did no better than predicting no change, and those with a gap of over 6 eV were about 1.2 eV off. The work and the dipole are unchecked. About a fifth of the library was added after this comparison: most of its magnets, ordered alloys and semimetals, every crystal of over 24 atoms, and those with Pr, Nd or a noble gas.", "properties": {"valence offset": {"bar": "missed, with a mean error in a change of 0.92 eV, against a bar of 0.35 and 1.76 for predicting no change", "least_change_taken_as_resolved": "0.95 eV"}, "conduction offset": {"bar": "missed, with a mean error in a change of 0.70 eV, against a bar of 0.35 and 1.42 for predicting no change", "least_change_taken_as_resolved": "0.95 eV"}}}, "known_limit": "Our DFT code often warns that a k-mesh, which is shifted off Γ, lacks the crystal's symmetry. For 107 bulk crystals with that warning, the HSE06 gaps were within 0.1 eV of VASP's. Its effect on the slabs is untested.", "warnings": ["Nothing tests how far the two crystals would react in time, or whether this interface could be grown. Other faces, endings or oxygen contents can give very different values."], "caution": "Some of these results are doubtful; see the notes after them.", "substrate": {"formula": "Bi2O2Te", "space_group": "I4/mmm", "lattice_lengths_A": [3.98, 3.98, 12.696], "face": "(103)", "cells_in_the_ending": 1, "outer_planes_before_relaxing": "O, Bi₂Te at 0.7 Å, O at 1.4 Å, O at 2.9 Å", "on_the_relaxed_bare_face": "each element's outermost atom lies at a depth of 0.0 Å for O, 0.6 Å for Bi and 0.7 Å for Te", "hse06_gap_eV": 0.1, "r2scan_rvv10_gap_without_spin_orbit_coupling_eV": 0.18, "spin_orbit_coupling_included": true, "bare_ionisation_energy_eV": 4.72, "bare_electron_affinity_eV": 4.62}, "film": {"formula": "KMgF3", "space_group": "Pm-3m", "lattice_lengths_A": [3.95, 3.95, 3.95], "face": "(110)", "cells_in_the_ending": 1, "outer_planes_before_relaxing": "F, KMgF at 1.4 Å, F₂ at 2.8 Å (the cut goes through a plane of F₂, and leaves it partly filled, with F)", "on_the_relaxed_bare_face": "each element's outermost atom lies at a depth of 0.0 Å for F, 1.0 Å for K and 1.2 Å for Mg", "note": "The lattice lengths are the unstrained crystal's, and the bare levels the strained film's.", "hse06_gap_eV": 9.8, "r2scan_rvv10_gap_without_spin_orbit_coupling_eV": 8.41, "spin_orbit_coupling_included": false, "bare_ionisation_energy_eV": 10.4, "bare_electron_affinity_eV": 0.6}, "fit": "3 cells of KMgF₃(110) on 2 of Bi₂O₂Te(103), with [001] along [010], in 69.4 Å² and 185 atoms; the film is strained by +4.0% and +0.8% in the plane and −1.4% along its normal", "values": {"valence_offset_eV": -5.56, "conduction_offset_eV": 4.14, "work_of_separation_J_per_m2": 0.81, "shortest_distance_across_A": 2.09, "interface_dipole_eV": 0.11, "alignment": "straddling (type I), with the lower conduction edge in Bi₂O₂Te and the higher valence edge in Bi₂O₂Te"}, "standard_errors": {}, "definitions": {"valence_offset_eV": "The film's valence edge less the substrate's.", "conduction_offset_eV": "The film's conduction edge less the substrate's.", "work_of_separation_J_per_m2": "The energy to part the interface into two relaxed slabs, with the film still strained.", "shortest_distance_across_A": "The shortest distance between an atom of the substrate and one of the film.", "interface_dipole_eV": "How far joining raises the film's levels against the substrate's, from where a common vacuum level puts them."}, "search": ["the learned potential PET-MAD, with D3's dispersion, relaxed 32 placings, and has a work of separation of 0.85 J/m² for this one", "Bi₂O₂Te ends, before relaxing and in one cell of its face, in O, Bi₂Te at 0.7 Å, O at 1.4 Å, O at 2.9 Å", "KMgF₃ ends, before relaxing and in one cell of its face, in F, KMgF at 1.4 Å, F₂ at 2.8 Å (the cut goes through a plane of F₂, and leaves it partly filled, with F)"], "other_endings": [], "bonding": "shortest distance across 2.09 Å (Mg–O, the film's atom first); contacts within 1.17 times their covalent radii and 0.7 Å of both atoms' shortest: Mg–O 1.4 per nm² at 2.09 Å, F–Bi 2.9 per nm² at 2.29–2.35 Å, K–O 1.4 per nm² at 2.69 Å, K–Bi 1.4 per nm² at 3.65 Å, K–Te 4.3 per nm² at 3.67–3.76 Å", "structure": {"cell_A": [[3.98, 0.0, 0.0], [0.0, 17.428, 0.0], [0.0, 0.0, 56.0]], "symbols": "O Bi Te Bi O O Bi Te Bi O O Bi Te Bi O O Bi Te Bi O O Bi Te Bi O O Bi Te Bi O O Bi Te Bi O O Bi Te Bi O O Bi Te Bi O O Bi Te Bi O O Bi Te Bi O O Bi Te Bi O O Bi Te Bi O O Bi Te Bi O O Bi Te Bi O O Bi Te Bi O F K Mg F F F K Mg F F F K Mg F F F K Mg F F F K Mg F F F K Mg F F F K Mg F F F K Mg F F F K Mg F F F K Mg F F F K Mg F F F K Mg F F F K Mg F F F K Mg F F F K Mg F F F K Mg F F F K Mg F F F K Mg F F F K Mg F F F K Mg F F F K Mg F F", "substrate_atoms": 80, "positions_from_the_learned_potential_A": [[1.98, 6.61, 7.12], [1.98, 4.42, 7.63], [3.97, 1.73, 7.74], [3.95, 7.45, 7.89], [3.97, 5.28, 8.42], [1.99, 4.04, 9.83], [1.99, 1.73, 10.28], [2.0, 7.67, 10.52], [3.98, 4.84, 10.77], [0.0, 2.67, 11.28], [1.99, 1.24, 12.7], [3.98, 7.7, 13.31], [1.99, 4.92, 13.43], [0.0, 2.14, 13.54], [1.99, 8.59, 14.15], [0.0, 7.23, 15.6], [3.98, 4.97, 16.21], [1.99, 2.19, 16.33], [1.99, 8.12, 16.44], [1.99, 5.87, 17.05], [0.0, 4.5, 18.5], [3.98, 2.24, 19.11], [0.0, 8.18, 19.22], [1.99, 5.4, 19.34], [1.99, 3.14, 19.95], [0.0, 1.78, 21.4], [1.99, 8.23, 22.01], [0.0, 5.45, 22.12], [1.99, 2.67, 22.24], [1.99, 0.41, 22.85], [1.98, 7.79, 24.31], [1.98, 5.52, 24.84], [0.0, 2.7, 24.95], [3.98, 8.65, 25.18], [3.97, 6.41, 25.71], [1.97, 5.12, 27.07], [1.97, 2.94, 27.7], [0.06, 17.27, 27.9], [0.01, 5.97, 27.97], [3.97, 3.79, 28.36], [3.97, 15.32, 7.12], [3.97, 13.13, 7.63], [1.98, 10.44, 7.74], [1.96, 16.16, 7.89], [1.98, 14.0, 8.42], [3.98, 12.75, 9.83], [0.0, 10.45, 10.28], [0.01, 16.38, 10.52], [1.99, 13.55, 10.77], [1.99, 11.38, 11.28], [0.0, 9.96, 12.7], [1.99, 16.41, 13.31], [0.0, 13.63, 13.43], [1.99, 10.85, 13.54], [0.0, 17.31, 14.15], [1.99, 15.94, 15.6], [1.99, 13.69, 16.21], [0.0, 10.91, 16.33], [0.0, 16.84, 16.44], [0.0, 14.58, 17.05], [1.99, 13.22, 18.5], [1.99, 10.96, 19.11], [1.99, 16.89, 19.22], [0.0, 14.11, 19.34], [0.0, 11.85, 19.95], [1.99, 10.49, 21.4], [3.98, 16.95, 22.01], [1.99, 14.17, 22.12], [0.0, 11.39, 22.24], [0.0, 9.13, 22.85], [0.02, 16.47, 24.25], [0.04, 14.25, 24.8], [1.93, 11.4, 25.13], [2.0, 17.38, 25.17], [2.02, 15.11, 25.57], [0.07, 13.73, 27.1], [0.32, 11.61, 27.79], [1.96, 8.73, 28.16], [2.05, 14.75, 27.87], [1.99, 12.42, 28.88], [1.96, 2.67, 48.88], [3.95, 15.59, 47.89], [1.97, 1.29, 47.62], [3.95, 1.01, 47.71], [1.96, 17.08, 46.47], [1.96, 2.58, 46.19], [3.96, 1.18, 44.92], [1.97, 15.74, 44.95], [3.95, 15.77, 44.95], [1.96, 2.68, 43.55], [1.96, 17.2, 43.55], [3.95, 15.75, 42.17], [1.96, 1.23, 42.17], [3.95, 1.23, 42.17], [1.96, 17.2, 40.8], [1.96, 2.68, 40.8], [3.95, 1.23, 39.42], [1.96, 15.75, 39.42], [3.95, 15.75, 39.42], [1.96, 2.68, 38.04], [1.96, 17.2, 38.04], [3.95, 15.75, 36.66], [1.96, 1.23, 36.66], [3.95, 1.23, 36.66], [1.96, 17.22, 35.25], [1.96, 2.7, 35.31], [3.95, 1.24, 34.01], [1.97, 15.7, 33.94], [3.96, 15.75, 33.94], [1.96, 2.68, 32.63], [1.97, 17.11, 32.48], [3.96, 15.8, 31.29], [1.97, 1.26, 31.34], [3.96, 1.11, 31.31], [1.98, 2.51, 29.93], [1.96, 8.48, 48.88], [3.95, 3.97, 47.89], [1.97, 7.1, 47.62], [3.95, 6.82, 47.71], [1.96, 5.46, 46.47], [1.96, 8.39, 46.19], [3.96, 6.99, 44.92], [1.97, 4.12, 44.95], [3.95, 4.15, 44.95], [1.96, 8.49, 43.55], [1.96, 5.58, 43.55], [3.95, 4.13, 42.17], [1.96, 7.04, 42.17], [3.95, 7.04, 42.17], [1.96, 5.58, 40.8], [1.96, 8.49, 40.8], [3.95, 7.04, 39.42], [1.96, 4.13, 39.42], [3.95, 4.13, 39.42], [1.96, 8.49, 38.04], [1.96, 5.58, 38.04], [3.95, 4.13, 36.66], [1.96, 7.04, 36.66], [3.95, 7.04, 36.66], [1.96, 5.61, 35.28], [1.96, 8.49, 35.2], [3.95, 7.03, 33.9], [1.96, 4.16, 33.94], [3.95, 4.15, 33.92], [1.96, 8.52, 32.33], [1.96, 5.58, 32.54], [3.95, 4.05, 31.07], [1.96, 6.94, 31.12], [3.95, 7.07, 31.06], [1.95, 5.56, 29.78], [1.96, 14.29, 48.88], [3.95, 9.78, 47.89], [1.97, 12.91, 47.62], [3.95, 12.63, 47.71], [1.96, 11.27, 46.47], [1.96, 14.2, 46.19], [3.96, 12.8, 44.92], [1.97, 9.93, 44.95], [3.95, 9.96, 44.95], [1.96, 14.3, 43.55], [1.96, 11.39, 43.55], [3.95, 9.94, 42.17], [1.96, 12.84, 42.17], [3.95, 12.84, 42.17], [1.96, 11.39, 40.8], [1.96, 14.3, 40.8], [3.95, 12.84, 39.42], [1.96, 9.94, 39.42], [3.95, 9.94, 39.42], [1.96, 14.3, 38.04], [1.96, 11.39, 38.04], [3.95, 9.94, 36.66], [1.96, 12.84, 36.66], [3.95, 12.84, 36.66], [1.96, 11.4, 35.19], [1.96, 14.31, 35.33], [3.95, 12.82, 33.85], [1.96, 9.96, 33.79], [3.95, 9.94, 33.78], [1.96, 14.18, 32.64], [1.96, 11.32, 32.23], [3.93, 9.92, 31.05], [1.97, 12.96, 30.95], [3.95, 12.83, 31.01], [1.97, 14.8, 30.19]], "relaxed_positions_A": [[1.98, 6.61, 7.12], [1.98, 4.42, 7.63], [3.97, 1.73, 7.74], [3.95, 7.45, 7.89], [3.97, 5.28, 8.42], [1.99, 4.04, 9.83], [1.99, 1.73, 10.28], [2.0, 7.67, 10.52], [3.98, 4.84, 10.77], [0.0, 2.67, 11.28], [1.99, 1.24, 12.7], [3.98, 7.7, 13.31], [1.99, 4.92, 13.43], [0.0, 2.14, 13.54], [1.99, 8.59, 14.15], [0.0, 7.23, 15.6], [3.98, 4.97, 16.21], [1.99, 2.19, 16.33], [1.99, 8.12, 16.44], [1.99, 5.87, 17.05], [0.0, 4.5, 18.5], [3.98, 2.24, 19.11], [0.0, 8.18, 19.22], [1.99, 5.4, 19.34], [1.99, 3.14, 19.95], [0.0, 1.78, 21.4], [1.99, 8.23, 22.01], [0.0, 5.45, 22.12], [1.99, 2.67, 22.24], [1.99, 0.41, 22.85], [1.98, 7.8, 24.32], [1.98, 5.55, 24.85], [0.01, 2.7, 24.96], [3.97, 8.67, 25.2], [3.97, 6.42, 25.72], [1.97, 5.12, 27.08], [1.97, 2.98, 27.73], [0.07, 17.24, 27.97], [0.01, 5.99, 27.97], [3.97, 3.79, 28.38], [3.97, 15.32, 7.12], [3.97, 13.13, 7.63], [1.98, 10.44, 7.74], [1.96, 16.16, 7.89], [1.98, 14.0, 8.42], [3.98, 12.75, 9.83], [0.0, 10.45, 10.28], [0.01, 16.38, 10.52], [1.99, 13.55, 10.77], [1.99, 11.38, 11.28], [0.0, 9.96, 12.7], [1.99, 16.41, 13.31], [0.0, 13.63, 13.43], [1.99, 10.85, 13.54], [0.0, 17.31, 14.15], [1.99, 15.94, 15.6], [1.99, 13.69, 16.21], [0.0, 10.91, 16.33], [0.0, 16.84, 16.44], [0.0, 14.58, 17.05], [1.99, 13.22, 18.5], [1.99, 10.96, 19.11], [1.99, 16.89, 19.22], [0.0, 14.11, 19.34], [0.0, 11.85, 19.95], [1.99, 10.49, 21.4], [3.98, 16.95, 22.01], [1.99, 14.17, 22.12], [0.0, 11.39, 22.24], [0.0, 9.13, 22.85], [0.02, 16.5, 24.27], [0.05, 14.25, 24.83], [1.93, 11.42, 25.14], [2.01, 17.4, 25.13], [2.02, 15.13, 25.6], [0.07, 13.73, 27.12], [0.31, 11.64, 27.83], [1.96, 8.68, 28.11], [2.05, 14.83, 27.89], [1.97, 12.32, 28.97], [1.95, 2.66, 48.9], [3.94, 15.57, 47.91], [1.96, 1.28, 47.63], [3.94, 1.0, 47.73], [1.95, 17.07, 46.49], [1.95, 2.57, 46.21], [3.95, 1.17, 44.94], [1.96, 15.73, 44.97], [3.94, 15.76, 44.97], [1.96, 2.67, 43.57], [1.96, 17.19, 43.57], [3.94, 15.74, 42.19], [1.96, 1.22, 42.19], [3.94, 1.22, 42.19], [1.96, 17.19, 40.82], [1.96, 2.67, 40.82], [3.94, 1.22, 39.44], [1.96, 15.74, 39.44], [3.94, 15.74, 39.44], [1.96, 2.67, 38.06], [1.96, 17.19, 38.06], [3.94, 15.74, 36.68], [1.96, 1.22, 36.68], [3.94, 1.22, 36.68], [1.96, 17.21, 35.29], [1.96, 2.69, 35.34], [3.95, 1.22, 34.01], [1.96, 15.69, 33.96], [3.95, 15.74, 33.98], [1.95, 2.65, 32.66], [1.96, 17.1, 32.51], [3.95, 15.75, 31.33], [1.96, 1.24, 31.34], [3.95, 1.1, 31.35], [1.97, 2.53, 29.97], [1.95, 8.47, 48.9], [3.94, 3.96, 47.91], [1.96, 7.09, 47.63], [3.94, 6.81, 47.73], [1.95, 5.45, 46.49], [1.95, 8.38, 46.21], [3.95, 6.98, 44.94], [1.96, 4.11, 44.97], [3.94, 4.14, 44.97], [1.96, 8.48, 43.57], [1.96, 5.57, 43.57], [3.94, 4.12, 42.19], [1.96, 7.03, 42.19], [3.94, 7.03, 42.19], [1.96, 5.57, 40.82], [1.96, 8.48, 40.82], [3.94, 7.03, 39.44], [1.96, 4.12, 39.44], [3.94, 4.12, 39.44], [1.96, 8.48, 38.06], [1.96, 5.57, 38.06], [3.94, 4.12, 36.68], [1.96, 7.03, 36.68], [3.94, 7.03, 36.68], [1.96, 5.59, 35.32], [1.95, 8.48, 35.23], [3.94, 7.02, 33.9], [1.95, 4.14, 33.95], [3.94, 4.14, 33.95], [1.95, 8.5, 32.36], [1.95, 5.59, 32.58], [3.95, 4.02, 31.06], [1.95, 6.92, 31.14], [3.94, 7.07, 31.11], [1.94, 5.54, 29.83], [1.95, 14.27, 48.9], [3.94, 9.77, 47.91], [1.96, 12.9, 47.63], [3.94, 12.61, 47.73], [1.95, 11.26, 46.49], [1.95, 14.19, 46.21], [3.95, 12.79, 44.94], [1.96, 9.92, 44.97], [3.94, 9.95, 44.97], [1.96, 14.29, 43.57], [1.96, 11.38, 43.57], [3.94, 9.93, 42.19], [1.96, 12.83, 42.19], [3.94, 12.83, 42.19], [1.96, 11.38, 40.82], [1.96, 14.29, 40.82], [3.94, 12.83, 39.44], [1.96, 9.93, 39.44], [3.94, 9.93, 39.44], [1.96, 14.29, 38.06], [1.96, 11.38, 38.06], [3.94, 9.93, 36.68], [1.96, 12.83, 36.68], [3.94, 12.83, 36.68], [1.95, 11.39, 35.22], [1.96, 14.31, 35.36], [3.94, 12.8, 33.84], [1.95, 9.94, 33.8], [3.94, 9.93, 33.81], [1.95, 14.17, 32.68], [1.95, 11.3, 32.28], [3.93, 9.92, 31.03], [1.95, 12.94, 30.97], [3.94, 12.82, 31.09], [1.96, 14.77, 30.23]], "largest_force_eV_per_A": 0.066}, "notes_on_the_results": {"warnings": ["Spin–orbit coupling may close or invert Bi₂O₂Te's gap, so its edges may be out by a few tenths of an eV.", "KMgF₃'s bare levels, and so the dipole, are those of its partly filled plane, and may be far from a real surface's. So may the line-up, where the crystals hardly bond.", "The joined cell has rearranged, moving an atom of F in KMgF₃ by 2.9 Å, and another search could end elsewhere.", "The comparison with measurements had no search of the whole zone, and took every spin–orbit shift from r²SCAN, so it doesn't test how the edges of Bi₂O₂Te are found here."]}, "run_times": ["structure search with the learned potential PET-MAD and D3 (185 atoms): 546 s on 16 vCPUs (AMD EPYC).", "r²SCAN+rVV10 potentials and edges of a bulk crystal in our DFT code, 2 runs (5 atoms): 4 to 5 s each on 16 vCPUs (AMD EPYC, Intel Xeon).", "HSE06 band edges of a bulk crystal in our DFT code, 2 runs (5 atoms): 6 to 8 s each on 16 vCPUs (AMD EPYC, Intel Xeon).", "r²SCAN+rVV10 relaxation of a slab in our DFT code, 3 runs (80 to 185 atoms): 104 to 1,384 s each on 16 vCPUs (Intel Xeon).", "r²SCAN+rVV10 single point of a slab in our DFT code, 3 runs (80 to 185 atoms): 61 to 479 s each on 16 vCPUs (Intel Xeon).", "HSE06 band edges of Bi₂O₂Te, at listed points and over the zone, in our DFT code (5 atoms): 12 s on 16 vCPUs (AMD EPYC).", "HSE06 band edges of Bi₂O₂Te over the zone, without and with spin–orbit coupling, each started from r²SCAN, in our DFT code (5 atoms): 234 s on 16 vCPUs (Intel Xeon).", "HSE06 band edges of KMgF₃, at listed points and over the zone, in our DFT code (5 atoms): 9 s on 16 vCPUs (AMD EPYC)."]}